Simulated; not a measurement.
{"formula": "BaMg2MnH8", "space_group": "P4_2/mmc", "property": "band gap", "method": {"name": "HSE06, without phonons or spin–orbit coupling", "program": "dft", "known_error": "In our tests on 44 magnetic insulators of 3d metals, HSE06 missed the measured gap, mostly an edge of absorption, by 0.7 eV on average, and was usually too wide."}, "notes": ["Whether the gap is direct is judged in the zone of the magnetic cell, which is twice as large as the crystal's primitive cell and folds its bands.", "The remaining notes are on the crystal's structure and ground state.", "r²SCAN can choose the wrong magnetic order, or give one to a crystal that really has none."], "caution": "The crystal's structure or ground state is in some doubt; see the notes after the results.", "values": {"band_gap_eV": 2.23, "gap_type": "indirect", "least_direct_gap_eV": 2.35, "sizes_of_the_largest_moments_within_atomic_spheres_μB": {"Mn": 0.78}}, "structure": {"cell": {"a": 4.922, "c": 10.556}, "sites": [["Ba", "2c", 0, 0.5, 0], ["Mg", "4i", 0, 0.5, 0.3562], ["Mn", "2e", 0, 0, 0.25], ["H", "4g", 0, 0, 0.0967], ["H", "4k", 0.2499, 0.5, 0.5], ["H", "8n", 0.2353, 0.2353, 0.25]], "relaxed_in": "r²SCAN", "starting_structure": "a guess, made by putting other elements into another crystal's structure, and relaxing or resizing it with learned potentials"}, "ground_state": {"method": "r²SCAN", "program": "dft", "energy_above_hull_meV_per_atom": 8, "band_gap_eV": 0.68, "magnetic_order": "antiferromagnetic"}, "notes_on_the_results": {"notes": ["The remaining notes are on the crystal's structure and ground state.", "The crystal lies 8 meV per atom above another structure of this formula, one from our own calculations in space group P-3m1.", "In its magnetic order, a distortion strains the crystal by up to 0.4% and shifts atoms by up to 0.10 Å, which is averaged out in the structure that is given."]}, "run_times": {"this_property": ["HSE06 single point with band energies (48 atoms, 3×3×3 k-mesh, bands at 4 k-points, spin-polarised): 2.4 min on 16 vCPUs (Intel Xeon)."]}}